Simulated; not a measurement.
{"formula": "Ti4Rh15Sn", "space_group": "P4/mmm", "property": "Bader charges", "method": {"name": "r²SCAN, with Bader's analysis of the density", "program": "our DFT code", "known_error": "In our tests on over 100 crystals, our DFT code's and VASP's mean charges of an element differed by 0.01 e in the median, and by about 0.3 e at most, in perchlorates, where our DFT code's match a calculation with all the electrons."}, "notes": ["Sites are numbered by element in the order of the structure's list, and are given only where an element's atoms differ by 0.05 e or more.", "A Bader charge is not an oxidation state: in a salt it's usually smaller, and in an alloy it also counts how the atoms share the space.", "Our own script averages the atoms' charges, and gives any maximum of the density on a bond between two like atoms of a non-metal or metalloid to those atoms.", "Electrons between the atoms, as in an electride, count as an atom's unless the density has a maximum there.", "The values leave out spin–orbit coupling."], "values": {"mean_charges_e": {"Ti": 1.57, "Rh": -0.48, "Sn": 0.88}, "charges_of_unlike_sites_e": {"Rh1": -0.39, "Rh2": -0.53, "Rh3": -0.47, "Rh4": -0.51, "Rh5": -0.42, "Rh6": -0.52}, "mean_basin_volumes_Å3": {"Ti": 8.9, "Rh": 15.6, "Sn": 14.1}}, "structure": {"cell": {"a": 3.842, "c": 19.215}, "sites": [["Ti", "2g", 0, 0, 0.2018], ["Ti", "2g", 0, 0, 0.4011], ["Rh", "1c", 0.5, 0.5, 0], ["Rh", "2e", 0, 0.5, 0.5], ["Rh", "2h", 0.5, 0.5, 0.2038], ["Rh", "2h", 0.5, 0.5, 0.401], ["Rh", "4i", 0, 0.5, 0.1062], ["Rh", "4i", 0, 0.5, 0.3025], ["Sn", "1a", 0, 0, 0]], "relaxed_in": "r²SCAN", "starting_structure": "a guess, made by putting other elements into another crystal's structure, and relaxing or resizing it with learned potentials"}, "ground_state": {"method": "r²SCAN", "program": "our DFT code", "energy_above_hull_meV_per_atom": 2, "magnetic_order": "none"}, "run_times": {"this_property": ["Our DFT code, r²SCAN single point with Bader charges (20 atoms, 864 k-points): 56 s on 16 vCPUs (Intel Xeon)."]}}